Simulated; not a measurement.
{"formula": "Ca6Si2NH", "space_group": "P2_1/c", "property": "effective masses", "method": {"name": "r²SCAN without spin–orbit coupling or phonons, as the bare bands' conductivity masses, averaged over each edge's carriers at 300 K", "program": "The DFT code and BoltzTraP2 26.3.1", "known_error": "In our tests against HSE06 with spin–orbit coupling, r²SCAN's mean masses were 8% off for the electrons of 12 semiconductors and 13% off for the holes of nine, which were mostly too light."}, "notes": ["A carrier's mass is the harmonic mean over directions.", "The distance to the next band is the least at one k-point, among the states within 0.1 eV of the edge."], "values": {"electron_mass_mₑ": 0.38, "electron_masses_by_direction_mₑ": {"at 3° from the normal to the ab plane": 0.26, "along b": 0.47, "at 3° from a": 0.5}, "electron_density_of_states_mass_mₑ": 0.47, "effective_density_of_conduction_states_at_300_K_per_cm3": 8.1e+18, "conduction_bottom_at": "Γ", "distance_to_the_next_conduction_band_eV": 0.0, "hole_mass_mₑ": 0.65, "hole_masses_by_direction_mₑ": {"at 15° from the normal to the bc plane": 0.61, "along b": 0.63, "at 15° from c": 0.7}, "hole_density_of_states_mass_mₑ": 1.6, "effective_density_of_valence_states_at_300_K_per_cm3": 5.1e+19, "valence_top_at": "Γ", "distance_to_the_next_valence_band_eV": 0.01}, "structure": {"cell": {"a": 6.782, "b": 6.798, "c": 11.743, "beta": 125.23}, "sites": [["Ca", "4e", 0.1819, 0.0085, 0.2406], ["Ca", "4e", 0.2373, 0.7263, 0.0305], ["Ca", "4e", 0.3036, 0.208, 0.0307], ["Si", "4e", 0.2552, 0.0268, 0.7499], ["N", "2a", 0, 0, 0], ["H", "2d", 0.5, 0, 0.5]], "relaxed_in": "r²SCAN", "starting_structure": "a guess, made by putting other elements into another crystal's structure, and relaxing or resizing it with learned potentials"}, "ground_state": {"method": "r²SCAN", "program": "dft", "energy_above_hull_meV_per_atom": 0, "magnetic_order": "none"}, "notes_on_the_results": {"notes": ["The remaining notes are on the crystal's structure and ground state.", "At its size, the gap in r²SCAN is typically 20 to 40% too narrow, by our tests, and can be under half the real one."]}, "run_times": {"this_property": ["r²SCAN single point with band energies, 6 runs (20 atoms, 24 k-points): from 6 s (bands at 40 k-points) to 23 s (bands at 320 k-points) on 16 vCPUs (AMD EPYC), summing to 90 s.", "BoltzTraP2, band interpolation and Boltzmann transport (20 atoms, 9 bands, 789 irreducible k-points): 17 s on 4 vCPUs (AMD EPYC).", "Together these used 25 vCPU-minutes."]}}